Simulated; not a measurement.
{"formula": "Gd6UO12", "space_group": "R-3", "property": "effective masses", "method": {"name": "r²SCAN without spin–orbit coupling or phonons, as the bare bands' conductivity masses, averaged over each edge's carriers at 300 K", "program": "The DFT code and BoltzTraP2 26.3.1"}, "notes": ["A carrier's mass is the harmonic mean over directions.", "The distance to the next band is the least at one k-point, among the states within 0.1 eV of the edge.", "The moments are held in their order, which a real crystal may have lost at 300 K. Another order, even of nearly the same energy, can halve or double a heavy mass.", "Values are capped at 50 mₑ. A heavier mass is only rough, and the interpolation's noise can make it far too light.", "In reality an actinide's 5f bands are much changed by spin–orbit coupling and by correlation, which are left out, so the figures for any edge that is made of them are only a rough guide.", "Coordinates of k are in the reciprocal axes of the conventional cell.", "The remaining notes are on the crystal's structure and ground state.", "The gap in r²SCAN is typically 20 to 30% too narrow, by our tests.", "With spin–orbit coupling a gap in r²SCAN is usually too narrow, so it needn't be nearer the real one than the gap without.", "r²SCAN can choose the wrong magnetic order, or give one to a crystal that really has none."], "caution": "Some of these results are doubtful; see the notes after them.", "values": {"electron_mass_mₑ": "over 50", "electron_density_of_states_mass_mₑ": 22, "effective_density_of_conduction_states_at_300_K_per_cm3": 2.5e+21, "conduction_bottom_at": "zone-boundary point k = (0, 1, 0.5)", "distance_to_the_next_conduction_band_of_its_spin_eV": 0.71, "hole_mass_mₑ": 5.1, "hole_masses_by_direction_mₑ": {"in the ab plane": 3.8, "along c": 16}, "hole_density_of_states_mass_mₑ": 17, "effective_density_of_valence_states_at_300_K_per_cm3": 1.7e+21, "valence_top_at": "near k = (0.49, −0.38, 0.33)", "distance_to_the_next_valence_band_of_its_spin_eV": 0.01}, "structure": {"cell": {"a": 10.075, "c": 9.522}, "sites": [["Gd", "18f", 0.0399, 0.2524, 0.6427], ["U", "3a", 0, 0, 0], ["O", "18f", 0.0321, 0.2217, 0.3991], ["O", "18f", 0.0378, 0.1947, 0.8889]], "relaxed_in": "r²SCAN", "starting_structure": "a guess, made by putting other elements into another crystal's structure, and relaxing or resizing it with learned potentials"}, "ground_state": {"method": "r²SCAN", "program": "dft", "energy_above_hull_meV_per_atom": 0, "magnetic_order": "antiferromagnetic"}, "notes_on_the_results": {"notes": ["Electrons, whose edge lies at the zone-boundary point k = (0, 1, 0.5): 130 mₑ in all directions. Their density-of-states mass, with all bands and valleys, is 21.5 mₑ. At the edge's own wavevector, the next band of its spin lies 0.76 eV higher. Among the states within 0.1 eV of the edge, that vertical distance falls to about 0.71 eV.", "The valence band comes within 0.02 eV of its top at a point near k = (0.52, 0.25, 0.1) too.", "The gap of these bands, 1.96 eV, is well under HSE06's, 3.60, so their edges may be other states than the real ones, or have other shapes."], "on_the_method": {"known_error": "We have no test on magnets or on bands as narrow as its electrons' and holes', whose masses depend strongly on the functional, and whose real carriers often hop as small polarons."}}, "run_times": {"this_property": ["r²SCAN single point with band energies, 6 runs (19 atoms, 160 k-points, spin-polarised): from 21 s (bands at 1 k-point) to 2.9 min (bands at 320 k-points) on 16 vCPUs, summing to 11 min.", "BoltzTraP2, band interpolation and Boltzmann transport (19 atoms, 12 bands, 512 irreducible k-points): 8 s on 4 vCPUs (AMD EPYC).", "Together these used 2.9 vCPU-hours."]}}